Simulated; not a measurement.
{"formula": "SnSb4Se7", "space_group": "P2_1/m", "property": "orbital make-up of the electronic states", "method": {"name": "r²SCAN+rVV10, with Löwdin's projections of the states", "program": "our DFT code", "known_error": "In our tests on 61 crystals, our DFT code and VASP agreed within 0.05 eV on a centre and 1 point on a share nine times in ten, but another choice of orbitals often changes a share by 10 to 60% of itself, and typically moves a centre by 0.1 eV, or by 0.3 for an early metal's d and 0.7 for a metal's p."}, "notes": ["Our DFT code projects the states on free atoms' orbitals, made orthogonal by Löwdin's method, and our own script averages over energy, so counts and shares are approximate.", "A shell's centre is the mean energy of the middle 80% of its filled states, over all its element's atoms, and its marks are the means around their 10% and 90% points. Its count includes its share of the bonds, so a formally empty shell has one too.", "Energies are from the valence-band top, and states are counted down to −17 eV. A shell may have gaps between its marks, so its centre is a mean and needn't be a level. Weight in a distant band can pull a mark far out, and the centre too.", "The shares of the highest filled and the lowest empty state are means over any states that are degenerate with them. Those within 0.3 eV can differ, since a flatter band nearby can outweigh that state.", "The rest of the states lies in shells that aren't named, such as most elements' outer s, or in no orbital, as between the atoms.", "These states are calculated without spin–orbit coupling, which would split Sb 5p, Se 4p and Sn 5p."], "caution": "The crystal's structure or ground state is in some doubt; see the notes after the results.", "structure": {"cell": {"a": 11.651, "b": 4.019, "c": 14.764, "beta": 104.55}, "sites": [["Sn", "2e", 0.1232, 0.25, 0.2809], ["Sb", "2e", 0.4238, 0.25, 0.8779], ["Sb", "2e", 0.5526, 0.25, 0.617], ["Sb", "2e", 0.8341, 0.25, 0.0248], ["Sb", "2e", 0.8455, 0.25, 0.4612], ["Se", "2e", 0.0241, 0.25, 0.8939], ["Se", "2e", 0.0171, 0.25, 0.6143], ["Se", "2e", 0.2689, 0.25, 0.4605], ["Se", "2e", 0.3869, 0.25, 0.0442], ["Se", "2e", 0.5568, 0.25, 0.3204], ["Se", "2e", 0.7278, 0.25, 0.7643], ["Se", "2e", 0.7485, 0.25, 0.1761]], "relaxed_in": "r²SCAN+rVV10", "starting_structure": "a guess, made by putting other elements into another crystal's structure, and relaxing or resizing it with learned potentials"}, "values": {"filled_shells": {"Sn 5s": {"electrons_per_atom": 1.9, "centre_eV": -5.71, "lower_mark_eV": -9.1, "upper_mark_eV": -0.8}, "Sn 5p": {"electrons_per_atom": 1.8, "centre_eV": null, "lower_mark_eV": null, "upper_mark_eV": -1.4}, "Sb 5s": {"electrons_per_atom": 1.9, "centre_eV": -8.81, "lower_mark_eV": -13.2, "upper_mark_eV": -2.0}, "Sb 5p": {"electrons_per_atom": 2.5, "centre_eV": null, "lower_mark_eV": null, "upper_mark_eV": -1.9}, "Se 4p": {"electrons_per_atom": 4.5, "centre_eV": -2.92, "lower_mark_eV": -6.3, "upper_mark_eV": -1.0}}, "shares_within_0.3_eV_of_the_valence_band_top_percent": {"Se 4p": 65, "Sn 5s": 18, "Sb 5p": 7, "Sn 5p": 4, "Sb 5s": 3, "the rest": 3}, "shares_within_0.3_eV_of_the_conduction_band_bottom_percent": {"Sb 5p": 58, "Se 4p": 20, "Sb 5s": 4, "Sn 5p": 3, "Sn 5s": 1, "the rest": 15}, "shares_of_the_highest_filled_state_percent": {"Se 4p": 68, "Sn 5s": 20, "Sb 5p": 4, "Sb 5s": 3, "Sn 5p": 2, "the rest": 2}, "shares_of_the_lowest_empty_state_percent": {"Sb 5p": 62, "Se 4p": 16, "Sb 5s": 5, "Sn 5p": 2, "the rest": 15}}, "ground_state": {"method": "r²SCAN+rVV10", "program": "our DFT code", "energy_above_hull_meV_per_atom": 8, "magnetic_order": "none"}, "notes_on_the_results": {"notes": ["Part of Sn 5p lies far down, among the s bands, which pull its lower mark down to −13.0 eV, and can pull its centre too, which comes out at −4.13 eV, so neither is given as a value.", "Part of Sb 5p lies far down, among the s bands, which pull its lower mark down to −11.2 eV, and can pull its centre too, which comes out at −4.31 eV, so neither is given as a value.", "The remaining notes are on the crystal's structure and ground state.", "In r²SCAN+rVV10, a gap as narrow as this crystal's is often half the real one, or less."]}, "run_times": {"this_property": ["Our DFT code, r²SCAN+rVV10 single point with density of states (24 atoms, 63 k-points, 280-point k-mesh for the density of states): 1.8 min on 16 vCPUs (AMD EPYC)."]}}